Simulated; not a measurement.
{"reaction": "Ni(EtCp)2 + HI → Ni(EtCp)I + EtCpH", "what": "Protolysis in the gas: the I of HI takes the place of EtCp on Ni, and that leaves with its H.", "abbreviations": {"EtCpH": "1-ethylcyclopentadiene, C7H10", "EtCp": "ethylcyclopentadienyl, C7H9"}, "about": "One reaction of two uncharged molecules in the gas. The first is a precursor for atomic layer or chemical vapour deposition, a fragment of one or the product of its earlier exchanges, and the other a co-reactant, etchant, by-product or radical that it may meet. Such reactions run where doses overlap, and are only analogues of those on a surface. The reaction was listed by rule, so the same pair may react faster in another way, and its molecules may never have been made. Each is taken as a monomer, though some, such as BH3 and many of Al's, dimerise. Formulas show which atoms are joined, and no multiple bonds.", "method": {"program": "PySCF 2.15.1, in Gaussian basis sets with density fitting. Elements beyond Kr have scalar-relativistic core potentials, and lighter ones no relativity.", "search": "The learned potential OrbMol-v2 searched each molecule's shapes, conformers and spins. It sought the path from random guesses with the bonds half made, and by drawing the free molecules together, and followed each saddle down on both sides. Isomers of one complex are taken to interconvert freely.", "structures": "The lowest few forms of each molecule and the lowest path's saddles were relaxed in ωB97X-D3(BJ), in def2-TZVP with def2-SVP on C and H. So were that path's intermediates, and the reactants' complex and the deepest one where the potential binds them by over 34 kJ/mol, in one whole spin. That functional also gave the harmonic vibrations (by finite differences), the dipoles, the Mayer bond orders and the Hirshfeld charges, whose free atoms are spherical, spin-restricted Hartree–Fock ones.", "energies": "Single points on those structures in def2-TZVPD, with no counterpoise correction. ωB97M-V is the main method, and each molecule has the spin that is lowest in it. Open shells are unrestricted, and so is a singlet saddle, pair's complex or molecule with a partly filled d shell, where ωB97X-D3(BJ) finds that lower. Those states were tested for stability only in that functional, from which the others start. The d⁰ molecules of Cr, Ru and Os were tested too, unless a doubt says otherwise, but are taken as open shells only where all four functionals prefer that by 8 kJ/mol or more, since exact exchange favours it. Other singlet molecules are restricted and untested. r²SCAN has no exact exchange, and usually puts barriers too low. Spin–orbit coupling is left out, but for the levels of free O, OH and halogen atoms, which are from separate first-order PBE0 runs in our DFT code.", "thermal_terms": "Ideal gases at 1 bar, of rigid rotors with unscaled harmonic vibrations, each in one conformer. The entropy of modes under about 100 cm⁻¹ is damped by Grimme's formula. All the methods share these terms.", "rates": "Transition-state theory from the free reactants over each saddle, with Eckart's tunnelling. That is in series with their meeting, as hard spheres 5 Å across, and with the products' parting, by detailed balance with such a meeting (or for a single product, with its falling apart at kT/h). They're forward rates, in the limit of high pressure, with any complex in a steady state. An error of 10 kJ/mol changes one eightfold at 300 °C. The shared entropies' error can be tenfold too, and isn't in the spread."}, "known_errors": ["Against measurements on small molecules, ωB97M-V missed three of our five marks. Its reaction enthalpies are off by 7 kJ/mol on average (8%) in 27 cases with no transition metal, which passed, and by 20 (24%) in 14 with one, which missed. Its 16 rates of abstraction are off threefold on average, which passed. Its 12 other rates are off twentyfold, and their changes between like cases by 106%, which missed. The worst are its only two of transition metals: Ti(NMe2)4 with NH3 is ten million times too slow, for no known reason, and Fe(CO)4 with H2, which changes spin, 20,000 times too fast. Its 20 activation energies are off by 7 kJ/mol (42%), which missed. In that order CCSD(T), which lacks that Ti case, is off by 6%, 16%, elevenfold, eightfold and 21%. Four more cases have no calculated rate. Nearly all the rates are of silanes and germanes, and none is of Mo, W, Ru, Rh or Ir, nor of an exchange between centres, a silylation, an addition to an oxo or a transfer of O.", "In 47 random cases with a rate, most of them small, a separate search from other random starts gave one over ten times higher in 1 (2%), by 300,000 times, and over ten times lower in 2.", "DFT refines only the potential's lowest saddle for a stage, unless that fails. "], "molecules": {"Ni(EtCp)2": {"spin": "triplet", "other_spins_over_it_kJ_mol": {"singlet, as one determinant that mixes spins (⟨S²⟩ is 1.01 in ωB97M-V), so the pure spin's gap can be twice this": {"ωB97M-V": 42.8, "PW6B95-D3(BJ)": 38.4, "PBE0-D3(BJ)": 39.2, "r²SCAN-D4": 33.1}}, "reacting_bonds": ["Ni–C 2.18 Å, order 0.38; summed over that group's 5 donor atoms, 1.85"], "charges_e": ["Ni +0.22"], "dipole_D": 0.49, "symmetry_number": 1}, "HI": {"spin": "singlet", "reacting_bonds": ["H–I 1.61 Å, order 0.99"], "dipole_D": 0.51, "symmetry_number": 1}, "Ni(EtCp)I": {"spin": "triplet", "other_spins_over_it_kJ_mol": {"singlet, as one determinant that mixes spins (⟨S²⟩ is 1.00 in ωB97M-V), so the pure spin's gap can be twice this": {"ωB97M-V": 43.6, "PW6B95-D3(BJ)": 38.7, "PBE0-D3(BJ)": 39.4, "r²SCAN-D4": 32.2}}, "reacting_bonds": ["Ni–I 2.41 Å, order 1.10"], "charges_e": ["Ni +0.19"], "dipole_D": 4.19, "symmetry_number": 1}, "EtCpH": {"spin": "singlet", "reacting_bonds": ["H–C 1.11 Å, order 0.92"], "dipole_D": 0.76, "symmetry_number": 1}}, "reaction_enthalpy_at_298_K_kJ_mol": {"ωB97M-V": -13.2, "PW6B95-D3(BJ)": -13.3, "PBE0-D3(BJ)": -21.8, "r²SCAN-D4": -12.3, "range": "9.5 kJ/mol, 63% of their mean size", "signs": "agree"}, "of_which_zero_point_kJ_mol": 12.8, "reaction_entropy_at_298_K_J_mol_K": 49.9, "ωB97M-V_reaction_free_energy_at_1_bar_kJ_mol": {"100 °C": -31.9, "200 °C": -36.6, "300 °C": -41.2, "400 °C": -45.6}, "paths": [{"whole_spin": "triplet", "tries": 200, "path": "The lowest found. A lower one may exist.", "stages": [{"saddle_between": "the reactants' complex and the products' complex, by descents on the potential, whose saddle is like this one", "imaginary_mode_cm-1": "1028i", "enthalpy_over_the_free_reactants_at_298_K_kJ_mol": {"ωB97M-V": 55.6, "PW6B95-D3(BJ)": 43.6, "PBE0-D3(BJ)": 28.6, "r²SCAN-D4": 22.8, "range": "32.8 kJ/mol, 87% of their mean size", "signs": "agree"}, "of_which_zero_point_kJ_mol": 0.5, "entropy_at_298_K_J_mol_K": -152.7, "parting": ["Ni–C 2.16 Å, order 0.38; summed over that group's 5 donor atoms, 1.47", "H–I 1.96 Å, order 0.54"], "forming": ["Ni–I 3.90 Å, order 0.05", "H–C 1.38 Å, order 0.42"], "charge_on_the_first_reactants_atoms_e": 0.3, "spin_on_them": 1.95, "structure_Å": "Ni 0.00 0.00 0.00; C -3.02 -1.09 1.57; H -3.87 -1.66 1.99; H -2.10 -1.64 1.81; H -2.98 -0.11 2.07; C -3.16 -0.94 0.05; H -3.13 -1.94 -0.41; H -4.14 -0.50 -0.19; C -2.09 -0.09 -0.58; C -1.76 1.25 -0.23; H -2.20 1.83 0.58; C -0.74 1.71 -1.12; H -0.26 2.69 -1.09; C -0.43 0.65 -2.02; H 0.32 0.68 -2.81; C -1.26 -0.46 -1.69; H -1.25 -1.43 -2.17; C 3.52 -1.01 -1.77; H 2.77 -0.40 -2.31; H 4.01 -1.66 -2.50; H 4.28 -0.33 -1.36; C 2.85 -1.83 -0.67; H 3.60 -2.45 -0.15; H 2.13 -2.56 -1.11; C 2.11 -1.03 0.35; C 1.18 -1.60 1.33; H 1.39 -2.56 1.80; C 0.68 -0.49 2.12; H -0.01 -0.57 2.96; C 1.23 0.69 1.64; H 1.04 1.70 2.01; C 2.10 0.36 0.52; H 2.66 1.08 -0.08; I -0.62 -3.83 -0.29; H 0.26 -2.33 0.60"}], "lowest_complexes_found": [{"what": "the products' complex", "enthalpy_over_the_free_reactants_at_298_K_kJ_mol": {"ωB97M-V": -56.5, "PW6B95-D3(BJ)": -50.9, "PBE0-D3(BJ)": -61.8, "r²SCAN-D4": -53.4, "range": "10.9 kJ/mol, 20% of their mean size", "signs": "agree"}, "entropy_at_298_K_J_mol_K": -136.3, "parting": ["Ni–C 2.45 Å, order 0.24; summed over that group's 5 donor atoms, 0.45", "H–I 5.26 Å, order 0.00"], "forming": ["Ni–I 2.51 Å, order 0.92", "H–C 1.10 Å, order 0.91"], "charge_on_the_first_reactants_atoms_e": 0.27, "spin_on_them": 1.88}]}], "rates": {"°C": [100, 200, 300, 400], "log10_rate_constant_cm3_per_molecule_and_s": {"ωB97M-V": [-21.9, -20.3, -19.2, -18.4], "PW6B95-D3(BJ)": [-20.2, -19.0, -18.1, -17.4], "PBE0-D3(BJ)": [-18.2, -17.3, -16.7, -16.3], "r²SCAN-D4": [-17.3, -16.7, -16.2, -15.8], "range": [4.6, 3.6, 3.0, 2.6]}, "ωB97M-V_log10_chance_per_collision": [-12.3, -10.7, -9.7, -8.9], "ωB97M-V_limited_at_300_°C_by": "a saddle", "ωB97M-V_tunnelling_factor_at_the_highest_saddle": [2.1, 1.6, 1.4, 1.2]}, "run_times": ["search over shapes, conformers and spins, with the learned potential OrbMol-v2 (33 atoms): 515 s on 16 vCPUs (AMD EPYC).", "ωB97X-D3(BJ) relaxations and vibrations, and single points in four functionals, in PySCF (33 atoms): 8,956 s on 16 vCPUs (Intel Xeon).", "search over shapes, conformers and spins, with the learned potential OrbMol-v2, 3 runs (2 to 18 atoms): 7 to 76 s each on 4 vCPUs (AMD EPYC, Intel Xeon).", "ωB97X-D3(BJ) relaxations and vibrations, and single points in four functionals, in PySCF, 2 runs (2 to 17 atoms): 11 to 633 s each on 4 vCPUs (AMD EPYC).", "ωB97X-D3(BJ) relaxations and vibrations, and single points in four functionals, in PySCF (18 atoms): 4,636 s on 8 vCPUs (AMD EPYC).", "search for a reaction's path, with the learned potential OrbMol-v2, 2 runs (35 atoms): 1,337 to 1,504 s each on 16 vCPUs (Intel Xeon).", "ωB97X-D3(BJ) saddle search and vibrations, and single points in four functionals, in PySCF (35 atoms): 10,639 s on 16 vCPUs (AMD EPYC).", "ωB97X-D3(BJ) relaxation of a complex, its vibrations, and single points in four functionals, in PySCF (35 atoms): 19,524 s on 16 vCPUs (AMD EPYC)."]}